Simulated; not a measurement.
{"formula": "Y2Pt4GaSn3", "space_group": "P-4m2", "property": "orbital make-up of the electronic states", "method": {"name": "r²SCAN, with Löwdin's projections of the states", "program": "our DFT code", "known_error": "In our tests on 61 crystals, our DFT code and VASP agreed within 0.05 eV on a centre and 1 point on a share nine times in ten, but another choice of orbitals often changes a share by 10 to 60% of itself, and typically moves a centre by 0.1 eV, or by 0.3 for an early metal's d and 0.7 for a metal's p."}, "notes": ["Our DFT code projects the states on free atoms' orbitals, made orthogonal by Löwdin's method, and our own script averages over energy, so counts and shares are approximate.", "A shell's centre is the mean energy of the middle 80% of its filled states, over all its element's atoms, and its marks are the means around their 10% and 90% points. Its count includes its share of the bonds, so a formally empty shell has one too.", "Energies are from the Fermi level, and states are counted down to −12 eV, or −17 for Y 4d, Ga 4s, Ga 4p, Sn 5s and Sn 5p. A shell may have gaps between its marks, so its centre is a mean and needn't be a level. Weight in a distant band can pull a mark far out, and the centre too.", "Densities of states are of both spins, and are converged to about 5%, except beside narrow peaks and in dips. Those at the Fermi level are averaged over about 0.1 eV, so beside a steep edge they take in its tail.", "The rest of the states lies in shells that aren't named, such as most elements' outer s, or in no orbital, as between the atoms. Most metals' empty p shells aren't projected on, so their neighbours' counts and shares take in part of that weight.", "The d shell of Y is wide enough to take in part of the neighbours' states, so its weight in the filled states and at the Fermi level can be too high.", "These states are calculated without spin–orbit coupling, which would split Pt 5d and Sn 5p."], "values": {"filled_shells": {"Y 4d": {"electrons_per_atom": 2.0, "centre_eV": -2.41, "lower_mark_eV": -7.0, "upper_mark_eV": -0.3}, "Pt 5d": {"electrons_per_atom": 9.1, "centre_eV": -3.71, "lower_mark_eV": -5.4, "upper_mark_eV": -2.0}, "Ga 4s": {"electrons_per_atom": 1.2, "centre_eV": -6.92, "lower_mark_eV": -9.9, "upper_mark_eV": -2.1}, "Ga 4p": {"electrons_per_atom": 2.3, "centre_eV": -3.58, "lower_mark_eV": -8.2, "upper_mark_eV": -0.6}, "Sn 5s": {"electrons_per_atom": 1.3, "centre_eV": -8.39, "lower_mark_eV": -10.2, "upper_mark_eV": -2.8}, "Sn 5p": {"electrons_per_atom": 2.8, "centre_eV": -3.77, "lower_mark_eV": -6.4, "upper_mark_eV": -0.7}}, "states_at_the_fermi_level_per_eV_per_atom": 0.47, "mean_states_per_eV_per_atom_in_ranges_from_the_fermi_level": {"−1.5 to 0 eV": 0.5, "−0.3 to 0 eV": 0.48, "0 to 0.3 eV": 0.47, "0 to 1.5 eV": 0.38}, "shares_at_the_fermi_level_percent": {"Y 4d": 32, "Pt 5d": 27, "Sn 5p": 23, "Ga 4p": 7, "Sn 5s": 2, "Ga 4s": 1, "the rest": 8}, "states_at_the_fermi_level_per_eV_per_atom_of_its_element": {"Y 4d": 0.75, "Pt 5d": 0.32, "Ga 4s": 0.035, "Ga 4p": 0.33, "Sn 5s": 0.03, "Sn 5p": 0.36}}, "structure": {"cell": {"a": 4.392, "c": 10.838}, "sites": [["Y", "2g", 0, 0.5, 0.254], ["Pt", "1a", 0, 0, 0], ["Pt", "1b", 0.5, 0.5, 0], ["Pt", "2g", 0, 0.5, 0.6289], ["Ga", "1c", 0.5, 0.5, 0.5], ["Sn", "1d", 0, 0, 0.5], ["Sn", "2g", 0, 0.5, 0.8648]], "relaxed_in": "r²SCAN", "starting_structure": "a guess, made by putting other elements into a known structure and scaling its cell"}, "ground_state": {"method": "r²SCAN", "program": "our DFT code", "energy_above_hull_meV_per_atom": 109, "magnetic_order": "none"}, "notes_on_the_results": {"notes": ["Within 1.5 eV of the Fermi level the density of states, per eV and atom and averaged over about 0.1 eV, is highest (0.64) at −0.75 eV. Within 1.5 eV of the Fermi level it is lowest (0.28) at +0.85 eV."]}, "run_times": {"this_property": ["Our DFT code, r²SCAN single point with density of states (10 atoms, 256 k-points, 1,350-point k-mesh for the density of states): 39 s on 16 vCPUs (AMD EPYC)."]}}